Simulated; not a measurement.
{"material": "Fd-3m C(110) on F-43m InAs(110)", "family": "junctions of semiconductors and insulators", "design": {"substrate": "InAs", "film": "C", "fit": 1}, "method": "One abrupt interface between two stoichiometric slabs in vacuum, at 0 K, with the film strained to the substrate. Indices are on the axes of each space group's standard setting. Each crystal was relaxed beforehand in r²SCAN+rVV10 in VASP. The learned potential PET-MAD ranked its faces and endings, and with D3 chose the arrangement, and but for magnetic metals and some other magnets set the film's thinning and inner displacements and each slab's far face, which DFT holds as they are. r²SCAN+rVV10 in our DFT code (PAW, 480 eV, dipole correction) relaxed up to 6 Å on each side of the interface, and the same atoms of each slab alone, for up to three pairs of endings. The values are those of the pair with the highest work of separation less the cost of its two cuts, which is the potential's less what the bare slabs gain in DFT. A bare slab of diamond, Si, Ge or SiC is then run again, as a single point, from alternating spins on its atoms that lack a fourth neighbour. If that lowers it by over 0.02 J/m², the joined cell is run from the same start. A cell that spin lowers by over 0.005 J/m², and leaves with a force of over 0.3 eV/Å, is relaxed again with it, and each cell's lowest state counts. That is done for the first pair of endings, and for any other that trails it by less than the first's bare slabs gain plus 0.15 J/m², and their ranking then counts each joined cell's gain too. Band edges are those of the unstrained bulk crystals in HSE06, plus any spin–orbit shift, lined up by the atoms' potentials in each slab's middle, and followed to the interface along any field there. The spin–orbit shifts of InAs are HSE06's own, on that build. They're how far the whole zone's edges move, against the mean potential, when the coupling is turned on.", "check_against_measurements": {"summary": "The valence offsets were compared with published measurements on 103 pairs, whatever face was measured, and the conduction offsets on 40, many of them derived from measured gaps. They were 0.91 and 0.93 eV off (root mean square). Half of the valence offsets were within 0.38 eV, but 19 missed by over 1 eV, and the worst by 3.9 eV. Sorted afterwards, those with a face that is said to be made neutral by a partly filled plane, or with a warning of a field, did no better than predicting no change, and those with a gap of over 6 eV were about 1.2 eV off. The work and the dipole are unchecked. About a fifth of the library was added after this comparison: most of its magnets, ordered alloys and semimetals, every crystal of over 24 atoms, and those with Pr, Nd or a noble gas.", "properties": {"valence offset": {"bar": "missed, with a mean error in a change of 0.92 eV, against a bar of 0.35 and 1.76 for predicting no change", "least_change_taken_as_resolved": "0.95 eV"}, "conduction offset": {"bar": "missed, with a mean error in a change of 0.70 eV, against a bar of 0.35 and 1.42 for predicting no change", "least_change_taken_as_resolved": "0.95 eV"}}}, "known_limit": "Our DFT code often warns that a k-mesh, which is shifted off Γ, lacks the crystal's symmetry. For 107 bulk crystals with that warning, the HSE06 gaps were within 0.1 eV of VASP's. Its effect on the slabs is untested.", "warnings": ["Nothing tests how far the two crystals would react in time, or whether this interface could be grown. Other faces, endings or oxygen contents can give very different values."], "caution": "Some of these results are doubtful; see the notes after them.", "substrate": {"formula": "InAs", "space_group": "F-43m", "lattice_lengths_A": [6.088, 6.088, 6.088], "face": "(110)", "cells_in_the_ending": 1, "outer_planes_before_relaxing": "InAs, InAs at 2.2 Å", "on_the_relaxed_bare_face": "each element's outermost atom lies at a depth of 0.0 Å for As and 0.7 Å for In", "hse06_gap_eV": 0.27, "r2scan_rvv10_gap_without_spin_orbit_coupling_eV": 0.12, "spin_orbit_coupling_included": true, "bare_ionisation_energy_eV": 5.11, "bare_electron_affinity_eV": 4.84}, "film": {"formula": "C", "space_group": "Fd-3m", "lattice_lengths_A": [3.559, 3.559, 3.559], "face": "(110)", "cells_in_the_ending": 1, "outer_planes_before_relaxing": "C₂, C₂ at 1.3 Å, C₂ at 2.5 Å", "note": "The lattice lengths are the unstrained crystal's, and the bare levels the strained film's.", "hse06_gap_eV": 5.3, "r2scan_rvv10_gap_without_spin_orbit_coupling_eV": 4.34, "spin_orbit_coupling_included": false, "bare_ionisation_energy_eV": 6.54, "bare_electron_affinity_eV": 1.24}, "fit": "3 cells of C(110) on 1 of InAs(110), with [1-1-2] along [1-10], in 26.2 Å² and 94 atoms; the film is strained by −1.2% and −1.2% in the plane and +0.3% along its normal", "values": {"valence_offset_eV": 0.25, "conduction_offset_eV": 5.28, "work_of_separation_J_per_m2": 2.02, "shortest_distance_across_A": 2.0, "interface_dipole_eV": 1.68, "alignment": "staggered (type II), with the lower conduction edge in InAs and the higher valence edge in C"}, "standard_errors": {"valence_offset_eV": 0.2, "conduction_offset_eV": 0.2, "interface_dipole_eV": 0.2}, "definitions": {"valence_offset_eV": "The film's valence edge less the substrate's.", "conduction_offset_eV": "The film's conduction edge less the substrate's.", "work_of_separation_J_per_m2": "The energy to part the interface into two relaxed slabs, with the film still strained.", "shortest_distance_across_A": "The shortest distance between an atom of the substrate and one of the film.", "interface_dipole_eV": "How far joining raises the film's levels against the substrate's, from where a common vacuum level puts them.", "standard_errors": "Rough allowances for tied endings, a field in a slab, charge in r²SCAN's bands or a semimetal's gap on the k-mesh. They aren't statistical, and leave out the method's own error."}, "search": ["the learned potential PET-MAD, with D3's dispersion, relaxed 32 placings, and has a work of separation of 2.52 J/m² for this one", "InAs ends, before relaxing and in one cell of its face, in InAs, InAs at 2.2 Å", "C ends, before relaxing and in one cell of its face, in C₂, C₂ at 1.3 Å, C₂ at 2.5 Å", "the far face of C, away from the interface, is capped with hydrogen, which the count of atoms includes"], "other_endings": [], "bonding": "shortest distance across 2.00 Å (C–As, the film's atom first); contacts within 1.17 times their covalent radii and 0.7 Å of both atoms' shortest: C–As 11.4 per nm² at 2.00–2.16 Å, C–In 11.4 per nm² at 2.16–2.30 Å", "structure": {"cell_A": [[4.305, 0.0, 0.0], [0.0, 6.088, 0.0], [0.0, 0.0, 50.4]], "symbols": "In As In As In As In As In As In As In As In As In As In As In As C C C C C C C C C C C C C C C C C C C C C C H H C C C C C C C C C C C C C C C C C C C C C C H H C C C C C C C C C C C C C C C C C C C C C C H H", "substrate_atoms": 22, "positions_from_the_learned_potential_A": [[0.0, 0.43, 7.41], [2.16, 1.72, 6.68], [2.16, 3.03, 8.99], [0.01, 4.55, 9.11], [0.0, 0.02, 11.26], [2.16, 1.55, 11.2], [2.15, 3.04, 13.38], [0.0, 4.57, 13.38], [4.3, 6.09, 15.53], [2.15, 1.52, 15.53], [2.15, 3.04, 17.69], [4.3, 4.57, 17.69], [0.0, 0.0, 19.84], [2.15, 1.52, 19.84], [2.15, 3.04, 21.99], [0.0, 4.57, 21.99], [4.29, 0.04, 24.06], [2.14, 1.52, 24.18], [2.13, 3.04, 26.3], [4.29, 4.54, 26.2], [4.19, 5.36, 28.63], [2.34, 2.1, 28.96], [1.09, 2.99, 42.82], [3.99, 2.47, 42.82], [3.25, 2.98, 41.58], [3.26, 4.5, 41.58], [1.1, 2.98, 40.32], [3.97, 2.48, 40.32], [3.26, 2.98, 39.07], [3.26, 4.5, 39.07], [1.1, 2.98, 37.81], [3.97, 2.48, 37.81], [3.26, 2.98, 36.54], [3.26, 4.5, 36.54], [1.1, 2.98, 35.28], [3.97, 2.48, 35.28], [3.26, 2.98, 34.02], [3.26, 4.5, 34.02], [1.1, 2.99, 32.77], [3.97, 2.48, 32.76], [3.24, 2.99, 31.48], [3.26, 4.52, 31.46], [1.08, 3.0, 30.21], [3.96, 2.4, 30.24], [1.59, 2.64, 43.72], [3.49, 2.82, 43.72], [2.53, 5.02, 42.82], [1.12, 4.5, 42.82], [0.38, 5.01, 41.58], [0.39, 0.45, 41.58], [2.54, 5.01, 40.32], [1.1, 4.51, 40.32], [0.39, 5.01, 39.07], [0.39, 0.45, 39.07], [2.54, 5.01, 37.81], [1.1, 4.5, 37.81], [0.39, 5.01, 36.54], [0.39, 0.45, 36.54], [2.54, 5.01, 35.28], [1.1, 4.5, 35.28], [0.39, 5.01, 34.02], [0.39, 0.45, 34.02], [2.54, 5.01, 32.75], [1.1, 4.5, 32.76], [0.4, 5.0, 31.49], [0.41, 0.43, 31.52], [2.51, 5.06, 30.19], [1.14, 4.5, 30.22], [3.02, 4.67, 43.72], [0.62, 4.85, 43.72], [3.96, 0.96, 42.82], [2.55, 0.44, 42.82], [1.82, 0.96, 41.58], [1.82, 2.47, 41.58], [3.97, 0.95, 40.32], [2.54, 0.45, 40.32], [1.82, 0.95, 39.07], [1.82, 2.48, 39.07], [3.97, 0.95, 37.81], [2.54, 0.45, 37.81], [1.82, 0.95, 36.54], [1.82, 2.48, 36.54], [3.97, 0.95, 35.28], [2.54, 0.45, 35.28], [1.82, 0.95, 34.02], [1.82, 2.48, 34.02], [3.98, 0.95, 32.77], [2.54, 0.45, 32.77], [1.82, 0.97, 31.53], [1.8, 2.48, 31.52], [4.0, 0.92, 30.31], [2.58, 0.47, 30.32], [0.15, 0.61, 43.72], [2.06, 0.79, 43.72]], "relaxed_positions_A": [[0.0, 0.43, 7.41], [2.16, 1.72, 6.68], [2.16, 3.03, 8.99], [0.01, 4.55, 9.11], [0.0, 0.02, 11.26], [2.16, 1.55, 11.2], [2.15, 3.04, 13.38], [0.0, 4.57, 13.38], [4.3, 6.09, 15.53], [2.15, 1.52, 15.53], [2.15, 3.04, 17.69], [4.3, 4.57, 17.69], [0.0, 0.0, 19.84], [2.15, 1.52, 19.84], [2.15, 3.04, 21.99], [0.0, 4.57, 21.99], [4.31, 0.02, 24.11], [2.16, 1.52, 24.17], [2.16, 3.05, 26.31], [4.31, 4.56, 26.24], [4.19, 5.39, 28.66], [2.34, 2.13, 28.91], [1.09, 3.01, 42.8], [3.98, 2.48, 42.79], [3.25, 3.0, 41.56], [3.25, 4.52, 41.56], [1.1, 3.0, 40.3], [3.97, 2.49, 40.3], [3.25, 3.0, 39.05], [3.25, 4.52, 39.05], [1.1, 3.0, 37.79], [3.97, 2.49, 37.79], [3.25, 3.0, 36.52], [3.25, 4.52, 36.52], [1.1, 3.0, 35.26], [3.97, 2.49, 35.26], [3.25, 3.0, 34.0], [3.25, 4.52, 34.0], [1.09, 3.0, 32.74], [3.96, 2.49, 32.74], [3.24, 3.0, 31.45], [3.26, 4.53, 31.44], [1.08, 3.01, 30.18], [3.97, 2.41, 30.21], [1.58, 2.66, 43.7], [3.49, 2.83, 43.7], [2.52, 5.04, 42.8], [1.11, 4.51, 42.79], [0.38, 5.03, 41.56], [0.38, 0.46, 41.56], [2.54, 5.03, 40.3], [1.1, 4.52, 40.3], [0.38, 5.03, 39.05], [0.38, 0.46, 39.05], [2.54, 5.03, 37.79], [1.1, 4.52, 37.79], [0.38, 5.03, 36.52], [0.38, 0.46, 36.52], [2.54, 5.03, 35.26], [1.1, 4.52, 35.26], [0.38, 5.03, 34.0], [0.38, 0.46, 34.0], [2.54, 5.03, 32.72], [1.11, 4.51, 32.74], [0.4, 5.01, 31.46], [0.4, 0.44, 31.49], [2.51, 5.08, 30.16], [1.14, 4.5, 30.19], [3.02, 4.69, 43.7], [0.62, 4.86, 43.7], [3.96, 0.98, 42.8], [2.55, 0.45, 42.79], [1.82, 0.97, 41.56], [1.82, 2.49, 41.56], [3.97, 0.97, 40.3], [2.53, 0.46, 40.3], [1.82, 0.97, 39.05], [1.82, 2.49, 39.05], [3.97, 0.97, 37.79], [2.54, 0.46, 37.79], [1.82, 0.97, 36.52], [1.82, 2.49, 36.52], [3.97, 0.97, 35.26], [2.54, 0.46, 35.26], [1.82, 0.97, 34.0], [1.82, 2.49, 34.0], [3.98, 0.96, 32.74], [2.54, 0.46, 32.75], [1.81, 0.98, 31.5], [1.79, 2.49, 31.49], [3.99, 0.93, 30.28], [2.56, 0.48, 30.3], [0.15, 0.63, 43.7], [2.06, 0.8, 43.7]], "largest_force_eV_per_A": 0.239}, "spins_of_the_dangling_bonds": ["from a start with alternating spins, and in our DFT code's spheres, the 6 atoms with dangling bonds on C's joining face keep 0.26 µB, of both signs, when it's bare, and next to none in the joined cell", "spin on the dangling bonds of its joining face lowers C's bare slab by 0.37 J/m², once it's relaxed again", "starting the dangling bonds with spin lowers the joined cell by next to nothing"], "notes_on_the_results": {"warnings": ["Alone, the slab of C has states deep in its gap, as a face that isn't fully reconstructed does. Its bare levels, the dipole and the work may therefore be far from a real surface's, and so may the line-up where the crystals hardly bond.", "In r²SCAN's narrower gaps the two crystals' bands overlap, so charge that passes between them may make the offsets too small.", "The dangling bonds' spins were started only in the collinear ways that the method names, on structures that were found without them. r²SCAN often favours magnetism too much, and the real face may have none.", "The comparison with measurements had no search of the whole zone, and took every spin–orbit shift from r²SCAN, so it doesn't test how the edges of InAs are found here."]}, "run_times": ["structure search with the learned potential PET-MAD and D3 (94 atoms): 202 s on 16 vCPUs (Intel Xeon).", "r²SCAN+rVV10 potentials and edges of a bulk crystal in our DFT code, 2 runs (2 atoms): 4 to 7 s each on 16 vCPUs (AMD EPYC).", "HSE06 band edges of a bulk crystal in our DFT code, 2 runs (2 atoms): 4 to 6 s each on 16 vCPUs (AMD EPYC).", "r²SCAN+rVV10 relaxation of a slab in our DFT code, 3 runs (22 to 94 atoms): 30 to 328 s each on 16 vCPUs (AMD EPYC).", "r²SCAN+rVV10 single point of a slab in our DFT code, 3 runs (22 to 94 atoms): 15 to 84 s each on 16 vCPUs (AMD EPYC).", "r²SCAN+rVV10 single point of a slab, from further starts of its spins, in our DFT code, 3 runs (72 to 94 atoms): 22 to 159 s each on 16 vCPUs (AMD EPYC, Intel Xeon).", "r²SCAN+rVV10 relaxation of a slab, from further starts of its spins, in our DFT code (72 atoms): 216 s on 16 vCPUs (Intel Xeon).", "HSE06 band edges of InAs, at listed points and over the zone, in our DFT code (2 atoms): 9 s on 16 vCPUs (AMD EPYC).", "HSE06 band edges of InAs over the zone, without and with spin–orbit coupling, each started from r²SCAN, in our DFT code (2 atoms): 99 s on 16 vCPUs (Intel Xeon).", "HSE06 band edges of C, at listed points and over the zone, in our DFT code (2 atoms): 6 s on 16 vCPUs (AMD EPYC)."]}